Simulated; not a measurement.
{"formula": "Sr4WN4Cl2", "space_group": "P2_1/m", "property": "band gap", "method": {"name": "HSE06, without phonons or spin–orbit coupling, but for the values that name the coupling", "program": "dft", "known_error": "We have no test on such crystals, and in our tests on other compounds of early transition metals HSE06 was usually wider than the measured gap, mostly an edge of absorption, by 0.4 to 1.0 eV."}, "notes": ["The change that spin–orbit coupling makes to the gap is from HSE06 made self-consistent with it.", "Coordinates of k are in the reciprocal axes of the conventional cell."], "values": {"band_gap_eV": 3.22, "gap_type": "direct", "valence_top_at": "Γ", "conduction_bottom_at": "Γ", "least_direct_gap_eV": 3.22, "band_gap_with_spin_orbit_eV": 3.22, "least_direct_gap_with_spin_orbit_eV": 3.22}, "structure": {"cell": {"a": 7.997, "b": 5.956, "c": 10.282, "beta": 98.41}, "sites": [["Sr", "2e", 0.0026, 0.25, 0.3762], ["Sr", "2e", 0.2862, 0.25, 0.7016], ["Sr", "2e", 0.4497, 0.25, 0.3775], ["Sr", "2e", 0.8205, 0.25, 0.9188], ["W", "2e", 0.7709, 0.25, 0.6103], ["N", "2e", 0.6041, 0.25, 0.7189], ["N", "2e", 0.9759, 0.25, 0.7213], ["N", "4f", 0.2488, 0.0015, 0.4995], ["Cl", "2e", 0.1594, 0.25, 0.1007], ["Cl", "2e", 0.6835, 0.25, 0.1713]], "relaxed_in": "r²SCAN", "starting_structure": "a guess, made by putting other elements into another crystal's structure, and relaxing or resizing it with learned potentials"}, "ground_state": {"method": "r²SCAN", "program": "dft", "energy_above_hull_meV_per_atom": 0, "band_gap_eV": 2.69, "band_gap_with_spin_orbit_eV": 2.69, "magnetic_order": "none"}, "notes_on_the_results": {"notes": ["The valence bands are as high at the zone-boundary point k = (0, 0, 0.5), to within 0.01 eV."]}, "run_times": {"this_property": ["HSE06 single point with band energies (22 atoms, 24 k-points, bands at 4 k-points): 28 s on 32 vCPUs (Intel Xeon).", "HSE06 single point with band energies (22 atoms, 12 k-points, bands at 1 k-point): 20 s on 16 vCPUs (Intel Xeon).", "HSE06+SOC single point with band energies (22 atoms, 12 k-points, bands at 1 k-point): 97 s on 32 vCPUs (Intel Xeon).", "Together these used 72 vCPU-minutes."]}}